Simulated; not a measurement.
{"fragment": "SiH3SiHSiH3", "formula": "Si3H7", "covered_by": "PF3*, about 4.4 a nm²", "face": "PtSi(011)", "about": "Part of a network of reactions for the thermal atomic layer deposition of PtSi on itself. The slab was cut from the crystal at rev-vdW-DF2's lattice (a = 5.657, b = 3.626, c = 5.967 Å), and is 8.2 Å thick, with its lowest 50% of atoms held and Si outermost. In rev-vdW-DF2 it had the lowest surface energy of 37 endings of 9 low-index faces that aren't polar, each in its smallest cell, at chemical potentials midway between those of the film's equilibria with its two neighbouring solids. In rev-vdW-DF2's tests of this slab with Cl, CO and an adatom, a finer k-mesh than the energies' moved an energy of adsorption by up to 0.02 eV (1.4%), and more held layers by 0.11 eV (9.7%), where the percentages are of those energies' mean size.", "method": "Plane-wave PAW DFT. rev-vdW-DF2 made the structures and vibrations, from starts that learned potentials proposed, and r²SCAN+rVV10, optB88-vdW and RPBE are single points on those structures. optB88-vdW is close kin to rev-vdW-DF2, so their agreement shows little. RPBE has no dispersion, so it binds large fragments too weakly, to the slab and to each other. A star marks what is adsorbed. Energies are electronic, with no zero-point energy unless they say so. PET-MAD ran with D3 dispersion.", "no_result": "In DFT no start left it on the surface with the layer and the slab whole, and with no bond to a spectator that would count here as another species. That doesn't show that it can't bind.", "run_times": ["a search for a fragment's layers with the learned potential PET-MAD (144 atoms): 4,446 s on 16 vCPUs (AMD EPYC).", "anneals by molecular dynamics, and relaxations with a learned potential, and not DFT (124 atoms): 162 s on one shared H100.", "relaxations with a learned potential, and not DFT, 2 runs (124 to 134 atoms): 2 to 3 s each on one shared H100.", "rev-vdW-DF2 relaxation of a slab, 7 runs (124 to 134 atoms): 294 to 1,579 s each on 16 vCPUs (AMD EPYC, Intel Xeon).", "rev-vdW-DF2 single point on a slab, with a search for lower electronic states, 3 runs (124 atoms): 66 to 471 s each on 16 vCPUs (AMD EPYC).", "a search for a fragment's poses with the learned potential PET-MAD (106 atoms): 419 s on 16 vCPUs (AMD EPYC).", "a search for a fragment's poses among spectators with the learned potential PET-MAD (134 atoms): 794 s on 16 vCPUs (AMD EPYC).", "r²SCAN+rVV10 single point on a slab, with a search for lower electronic states (124 atoms): 622 s on 16 vCPUs (Intel Xeon).", "optB88-vdW single point on a slab, with a search for lower electronic states (124 atoms): 120 s on 16 vCPUs (Intel Xeon).", "RPBE single point on a slab, with a search for lower electronic states (124 atoms): 39 s on 16 vCPUs (AMD EPYC)."]}